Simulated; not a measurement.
{"material": "Fm-3m ScS(100) on Ibam SiSe₂(010)", "family": "metals on semiconductors and insulators", "design": {"substrate": "SiSe2", "film": "ScS", "fit": 1}, "method": "One abrupt interface between two stoichiometric slabs in vacuum, at 0 K, with the film strained to the substrate. Indices are on the axes of each space group's standard setting. Each crystal was relaxed beforehand in r²SCAN+rVV10 in VASP. The learned potential PET-MAD ranked its faces and endings, and with D3 chose the arrangement, and but for magnetic metals and some other magnets set the film's thinning and inner displacements and each slab's far face, which DFT holds as they are. r²SCAN+rVV10 in our DFT code (PAW, 480 eV, dipole correction) relaxed up to 6 Å on each side of the interface, and the same atoms of each slab alone, for up to three pairs of endings. The values are those of the pair with the highest work of separation less the cost of its two cuts, which is the potential's less what the bare slabs gain in DFT. Band edges are those of the unstrained bulk crystals in HSE06, plus any spin–orbit shift from r²SCAN in VASP, lined up by the atoms' potentials in each slab's middle, and followed to the interface along any field there.", "check_against_measurements": {"summary": "The barriers were compared with published measurements on 249 pairs, whatever face was measured and with a pair's two barriers related by its measured gap, and were 0.45 eV off for electrons and 0.53 for holes (root mean square), with the largest misses on wide gaps. Their differences between two substrates under one metal beat predicting none, though for electrons only narrowly without the gaps of over 5 eV, but those between two metals on one substrate didn't: they were 0.44 eV off against 0.38, though 70% of those measured at 0.2 eV or more had the right sign. The works were compared with those of 62 pairs, mostly from liquid drops on ceramics or glass and then raised by 28% (the median by which the solid metals' calculated surface energies exceed their liquids' measured surface tensions), and were 0.76 J/m² too high on average, most of all on nitrides, SiC and diamond, and their differences were worse than predicting none (1.04 against 0.54 J/m²). The dipole is unchecked. Where two metals' barriers were calculated to differ by 0.65 eV or more, the measured difference was typically a third of that, so a ranking of metals is the calculation's, and may not hold in real contacts. The 25 electron barriers that were calculated at 0.6 eV or less, with 1.5 eV or more for holes, were 0.5 eV too low on average. About a fifth of the library was added after this comparison: most of its magnets, ordered alloys and semimetals, every crystal of over 24 atoms, and those with Pr, Nd or a noble gas. Eleven electron barriers with those metals, seven of them Cr's, were then 0.77 eV off, or 0.43 without Cr on BN, which was 2.2 eV too low. Three more were stopped unfinished.", "properties": {"electron barrier": {"bar": "missed, with an error in a change of substrate of 0.63 eV, against a bar of 0.40 and 1.31 for predicting no change", "least_change_taken_as_resolved": "0.65 eV"}, "hole barrier": {"bar": "missed, with an error in a change of substrate of 0.80 eV, against a bar of 0.40 and 1.71 for predicting no change", "least_change_taken_as_resolved": "0.8 eV"}}, "failed": {"a barrier's change between two metals on one substrate": "an error of 0.44 eV, against a bar of 0.40 and 0.38 for predicting no change", "work of separation": "an error in a change of 1.04 J/m², against a bar of 0.45 and 0.54 for predicting no change"}}, "warnings": ["Nothing tests how far the two crystals would react in time, or whether this interface could be grown. Other faces, endings or oxygen contents can give very different values."], "caution": "Some of these results are doubtful; see the notes after them.", "substrate": {"formula": "SiSe2", "space_group": "Ibam", "lattice_lengths_A": [6.008, 9.642, 5.851], "face": "(010)", "cells_in_the_ending": 1, "outer_planes_before_relaxing": "Se₂, Si₂ at 1.2 Å, Se₂ at 2.4 Å", "on_the_relaxed_bare_face": "each element's outermost atom lies at a depth of 0.0 Å for Se and 1.2 Å for Si", "hse06_gap_eV": 2.66, "r2scan_rvv10_gap_without_spin_orbit_coupling_eV": 2.04, "spin_orbit_coupling_included": true, "bare_ionisation_energy_eV": 6.22, "bare_electron_affinity_eV": 3.56}, "film": {"formula": "ScS", "space_group": "Fm-3m", "lattice_lengths_A": [5.205, 5.205, 5.205], "face": "(100)", "cells_in_the_ending": 1, "outer_planes_before_relaxing": "ScS, ScS at 2.6 Å", "on_the_relaxed_bare_face": "each element's outermost atom lies at a depth of 0.0 Å for S and 0.3 Å for Sc", "note": "The lattice lengths are the unstrained crystal's, and the bare levels the strained film's.", "bare_work_function_eV": 2.69}, "fit": "5 cells of ScS(100) on 2 of SiSe₂(010), with [031] along [101], in 70.3 Å² and 98 atoms; the film is strained by +3.2% and +0.5% in the plane and −0.3% along its normal", "values": {"electron_barrier_eV": 0.25, "hole_barrier_eV": 2.4, "work_of_separation_J_per_m2": 0.38, "shortest_distance_across_A": 2.93, "interface_dipole_eV": -1.12}, "standard_errors": {"electron_barrier_eV": 0.2, "hole_barrier_eV": 0.2, "interface_dipole_eV": 0.2}, "definitions": {"electron_barrier_eV": "The substrate's conduction edge less the Fermi level.", "hole_barrier_eV": "The Fermi level less the substrate's valence edge.", "work_of_separation_J_per_m2": "The energy to part the interface into two relaxed slabs, with the film still strained.", "shortest_distance_across_A": "The shortest distance between an atom of the substrate and one of the film.", "interface_dipole_eV": "How far joining raises the film's levels against the substrate's, from where a common vacuum level puts them.", "standard_errors": "Rough allowances for tied endings, a field in a slab, charge in r²SCAN's bands or a semimetal's gap on the k-mesh. They aren't statistical, and leave out the method's own error."}, "search": ["the learned potential PET-MAD, with D3's dispersion, relaxed 32 placings, and has a work of separation of 0.46 J/m² for this one", "SiSe₂ ends, before relaxing and in one cell of its face, in Se₂, Si₂ at 1.2 Å, Se₂ at 2.4 Å", "ScS ends, before relaxing and in one cell of its face, in ScS, ScS at 2.6 Å"], "other_endings": [], "bonding": "shortest distance across 2.93 Å (Sc–Se, the film's atom first); contacts within 1.17 times their covalent radii and 0.7 Å of both atoms' shortest: Sc–Se 2.8 per nm² at 2.93 Å", "structure": {"cell_A": [[5.851, 6.008, 0.0], [-5.851, 6.008, 0.0], [0.0, 0.0, 44.8]], "symbols": "Se Se Si Si Se Se Se Se Si Si Se Se Se Se Si Si Se Se Se Se Si Si Se Se Se Se Si Si Se Se Se Se Si Si Se Se Se Se Si Si Se Se Se Se Si Si Se Se Sc S Sc S Sc S Sc S Sc S Sc S Sc S Sc S Sc S Sc S Sc S Sc S Sc S Sc S Sc S Sc S Sc S Sc S Sc S Sc S Sc S Sc S Sc S Sc S Sc S", "substrate_atoms": 48, "positions_from_the_learned_potential_A": [[-0.0, 4.27, 7.21], [-2.93, 7.78, 7.2], [-1.46, 9.02, 8.43], [1.46, 3.01, 8.42], [-0.0, 1.74, 9.63], [2.92, 4.28, 9.64], [-2.93, 7.29, 12.09], [-0.0, 4.73, 12.09], [-4.39, 6.01, 13.29], [-1.46, 6.01, 13.29], [2.93, 4.73, 14.48], [-0.0, 1.28, 14.48], [-0.0, 4.29, 16.91], [-2.93, 7.73, 16.91], [-1.46, 9.01, 18.11], [1.46, 3.0, 18.11], [0.0, 1.72, 19.3], [2.93, 4.29, 19.3], [-3.06, 7.34, 21.79], [-0.15, 4.76, 21.58], [-4.4, 6.01, 23.06], [-1.45, 6.14, 22.85], [2.76, 4.55, 23.8], [-0.16, 1.1, 24.33], [-0.0, 10.27, 7.21], [2.92, 7.78, 7.2], [-1.46, 3.01, 8.43], [1.46, 9.02, 8.42], [-0.0, 7.75, 9.63], [-2.93, 4.28, 9.64], [2.93, 7.29, 12.09], [0.0, 10.73, 12.09], [1.46, 6.01, 13.29], [4.39, 6.01, 13.29], [-2.93, 4.73, 14.48], [-0.0, 7.29, 14.48], [0.0, 10.29, 16.91], [2.93, 7.73, 16.91], [-1.46, 3.0, 18.11], [1.46, 9.01, 18.11], [0.0, 7.73, 19.3], [-2.93, 4.29, 19.3], [3.06, 7.26, 21.58], [0.12, 10.68, 21.78], [1.45, 6.01, 22.62], [4.35, 5.87, 22.85], [-2.78, 4.9, 24.33], [0.14, 7.46, 23.81], [-2.65, 5.42, 37.32], [-1.48, 3.01, 37.6], [-1.48, 3.01, 34.94], [-2.65, 5.42, 34.87], [-2.65, 5.42, 32.33], [-1.48, 3.02, 32.33], [-1.48, 3.01, 29.73], [-2.66, 5.41, 29.75], [-2.66, 5.4, 27.22], [-1.48, 3.01, 27.09], [0.86, 4.21, 37.32], [-3.82, 7.82, 37.6], [-3.82, 7.82, 34.94], [0.86, 4.21, 34.87], [0.86, 4.22, 32.33], [-3.82, 7.82, 32.33], [-3.81, 7.82, 29.72], [0.86, 4.21, 29.79], [0.87, 4.22, 27.34], [-3.81, 7.84, 27.06], [2.03, 7.82, 37.32], [3.2, 5.42, 37.6], [3.2, 5.42, 34.94], [2.03, 7.82, 34.87], [2.03, 7.82, 32.33], [3.2, 5.42, 32.33], [3.2, 5.42, 29.74], [2.03, 7.82, 29.79], [2.01, 7.8, 27.34], [3.2, 5.43, 27.13], [-0.31, 0.61, 37.32], [0.86, 10.22, 37.6], [0.86, 10.22, 34.94], [-0.31, 0.61, 34.87], [-0.31, 0.61, 32.33], [0.86, 10.23, 32.33], [0.85, 10.21, 29.71], [-0.3, 0.61, 29.75], [-0.3, 0.61, 27.22], [0.84, 10.19, 27.06], [-1.48, 9.02, 37.32], [-0.31, 6.62, 37.6], [-0.31, 6.62, 34.94], [-1.48, 9.02, 34.87], [-1.48, 9.02, 32.33], [-0.31, 6.62, 32.33], [-0.31, 6.61, 29.74], [-1.48, 9.02, 29.79], [-1.48, 9.02, 27.34], [-0.32, 6.6, 27.13]], "relaxed_positions_A": [[-0.0, 4.27, 7.21], [-2.93, 7.78, 7.2], [-1.46, 9.02, 8.43], [1.46, 3.01, 8.42], [-0.0, 1.74, 9.63], [2.92, 4.28, 9.64], [-2.93, 7.29, 12.09], [0.0, 4.73, 12.09], [-4.39, 6.01, 13.29], [-1.46, 6.01, 13.29], [2.93, 4.73, 14.48], [0.0, 1.28, 14.48], [0.0, 4.29, 16.91], [-2.93, 7.73, 16.91], [-1.46, 9.01, 18.11], [1.46, 3.0, 18.11], [0.0, 1.72, 19.3], [2.93, 4.29, 19.3], [-3.06, 7.33, 21.81], [-0.14, 4.76, 21.62], [-4.4, 6.01, 23.1], [-1.44, 6.14, 22.9], [2.78, 4.53, 23.85], [-0.16, 1.13, 24.33], [-0.0, 10.27, 7.21], [2.92, 7.78, 7.2], [-1.46, 3.01, 8.43], [1.46, 9.02, 8.42], [-0.0, 7.75, 9.63], [-2.93, 4.28, 9.64], [2.93, 7.29, 12.09], [0.0, 10.73, 12.09], [1.46, 6.01, 13.29], [4.39, 6.01, 13.29], [-2.93, 4.73, 14.48], [0.0, 7.29, 14.48], [0.0, 10.29, 16.91], [2.93, 7.73, 16.91], [-1.46, 3.0, 18.11], [1.46, 9.01, 18.11], [0.0, 7.73, 19.3], [-2.93, 4.29, 19.3], [3.05, 7.26, 21.62], [0.12, 10.69, 21.8], [1.45, 6.01, 22.69], [4.35, 5.87, 22.89], [-2.78, 4.88, 24.33], [0.13, 7.48, 23.86], [-2.65, 5.41, 37.34], [-1.48, 3.0, 37.62], [-1.48, 3.01, 34.95], [-2.65, 5.41, 34.88], [-2.65, 5.41, 32.35], [-1.48, 3.01, 32.35], [-1.48, 3.01, 29.69], [-2.66, 5.41, 29.76], [-2.66, 5.41, 27.21], [-1.48, 3.01, 27.08], [0.86, 4.21, 37.34], [-3.82, 7.81, 37.62], [-3.82, 7.81, 34.95], [0.86, 4.21, 34.88], [0.86, 4.21, 32.35], [-3.82, 7.81, 32.35], [-3.82, 7.81, 29.67], [0.86, 4.2, 29.79], [0.87, 4.22, 27.31], [-3.8, 7.84, 27.04], [2.03, 7.81, 37.34], [3.2, 5.41, 37.62], [3.2, 5.41, 34.95], [2.03, 7.81, 34.88], [2.03, 7.81, 32.35], [3.2, 5.41, 32.35], [3.2, 5.42, 29.72], [2.03, 7.82, 29.79], [2.02, 7.81, 27.31], [3.2, 5.42, 27.13], [-0.31, 0.6, 37.34], [0.86, 10.21, 37.62], [0.86, 10.22, 34.95], [-0.31, 0.6, 34.88], [-0.31, 0.6, 32.35], [0.86, 10.22, 32.35], [0.86, 10.22, 29.67], [-0.31, 0.61, 29.76], [-0.3, 0.6, 27.2], [0.84, 10.19, 27.04], [-1.48, 9.01, 37.34], [-0.31, 6.61, 37.62], [-0.31, 6.61, 34.95], [-1.48, 9.01, 34.88], [-1.48, 9.02, 32.35], [-0.31, 6.61, 32.35], [-0.31, 6.6, 29.72], [-1.48, 9.02, 29.79], [-1.48, 9.02, 27.31], [-0.31, 6.6, 27.13]], "largest_force_eV_per_A": 0.018}, "notes_on_the_results": {"known_limit": "Against measurements of liquid metals on crystals with a gap, this method's works of separation did worse than predicting no change. They are those of ideal, clean faces, and can be many times the measured ones, above all on diamond, SiC and nitrides. Our DFT code often warns that a k-mesh, which is shifted off Γ, lacks the crystal's symmetry. For 107 bulk crystals with that warning, the HSE06 gaps were within 0.1 eV of VASP's. Its effect on the slabs is untested. ", "warnings": ["The Fermi level has reached r²SCAN's own conduction band, whose carriers hold it back, so the barriers are less sure. The edges are read just behind the relaxed atoms."]}, "run_times": ["structure search with the learned potential PET-MAD and D3 (98 atoms): 161 s on 16 vCPUs (AMD EPYC).", "r²SCAN+rVV10 potentials and edges of a bulk crystal in our DFT code (6 atoms): 6 s on 16 vCPUs (AMD EPYC).", "HSE06 band edges of a bulk crystal in our DFT code (6 atoms): 11 s on 16 vCPUs (AMD EPYC).", "r²SCAN+rVV10 relaxation of a slab in our DFT code, 3 runs (48 to 98 atoms): 29 to 112 s each on 16 vCPUs (Intel Xeon).", "r²SCAN+rVV10 single point of a slab in our DFT code, 3 runs (48 to 98 atoms): 83 to 215 s each on 16 vCPUs (Intel Xeon)."]}